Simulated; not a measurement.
{"formula": "VNi2B4", "space_group": "Immm", "property": "plasma frequency and Fermi velocity", "method": {"name": "r²SCAN", "program": "The DFT code and BoltzTraP2 26.3.1", "known_error": "In our tests on 28 metals, its plasma frequencies missed the measured ones by 13% in the median and were mostly too high, most of all in the magnets Fe and FeSn, at 1.7 and 2.6 times the measured."}, "notes": ["BoltzTraP2 interpolated the bands from 605 irreducible k-points. The sums over the Fermi surface are at 300 K, without spin–orbit coupling. The plasma frequency is Drude's, unscreened. All electrons are taken to have one mean free path λ, which isn't calculated. Correlations that make electrons heavier are left out."], "structure": {"cell": {"a": 2.964, "b": 3.007, "c": 12.364}, "sites": [["V", "2a", 0, 0, 0], ["Ni", "4j", 0.5, 0, 0.1871], ["B", "4i", 0, 0, 0.4301], ["B", "4j", 0.5, 0, 0.3564]], "relaxed_in": "r²SCAN", "starting_structure": "a guess, made by putting other elements into another crystal's structure, and relaxing or resizing it with learned potentials"}, "values": {"plasma_frequency_eV": 3.64, "rms_fermi_velocity_1e5_m_per_s": 2.79, "resistivity_times_mean_free_path_1e-16_ohm_m2": 11.9, "lowest_plasma_frequency_eV": 2.5, "highest_plasma_frequency_eV": 4.56, "resistivity_times_mean_free_path_along_best_axis_1e-16_ohm_m2": 7.29, "resistivity_times_mean_free_path_along_worst_axis_1e-16_ohm_m2": 26.0}, "ground_state": {"method": "r²SCAN", "program": "dft", "energy_above_hull_meV_per_atom": 0, "magnetic_order": "none"}, "notes_on_the_results": {"notes": ["The plasma frequency is 4.56 eV along b, 3.56 along c and 2.50 along a, with a root mean square of 3.64. On their own k-mesh, these sums have 0.51 states per eV and atom at the Fermi level.", "The resistivity times λ is 7.29 × 10⁻¹⁶ Ω m² along b, 13.1 along c and 26.0 along a, with a harmonic mean of 11.9."]}, "run_times": {"this_property": ["r²SCAN single point with band energies, 2 runs (7 atoms, 800 k-points): 12 s (bands at 229 k-points) and 15 s (bands at 320 k-points) on 4 vCPUs (AMD EPYC).", "r²SCAN single point with band energies (7 atoms, 800 k-points, bands at 605 k-points): 8 s on 16 vCPUs (AMD EPYC).", "BoltzTraP2, band interpolation and Boltzmann transport, 2 runs (7 atoms, 3 bands): 3 s (229 irreducible k-points) and 5 s (605 irreducible k-points) on 4 vCPUs (AMD EPYC).", "Together these used 4.5 vCPU-minutes."]}}